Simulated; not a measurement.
{"property": "ideal tensile strength", "host": "BaTiO3", "host_structure": "tetragonal perovskite", "load": "tension along [1 0 1]", "series": ["Ideal strengths of tetragonal perovskite BaTiO3", "The ideal strength of tetragonal perovskite crystals in tension along [1 0 1]"], "definition": "The crystal is stretched along [1 0 1], which is z, with its atoms and the other five stresses relaxed. The x axis is along [0 1 0]. The ideal strength is the first peak of the true stress against the engineering strain, along a path that keeps the cell's periodicity and the symmetry that the load leaves. It is an upper bound for a crystal with no defects, and real ones usually fail far below it.", "method": "r²SCAN, PBEsol and RPBE each relaxed the crystal and followed its own path, in VASP 6.6.1 (a patched build), in a cell of 5 atoms with 256 k-points and Gaussian smearing of 0.07 eV. All values are from plane waves to 600 eV and the PAW datasets Ba_sv_GW, Ti_sv_GW and O_GW_new. Stresses were corrected for the basis's Pulay stress. An optimiser of ours relaxed whatever the load's symmetry leaves free, until what was left should change the stress by about 1% or 0.02 GPa, though a point, even the peak, can be some 6% high where the crystal is about to give way. The highest point was then nudged, within that symmetry, and relaxed again more tightly. A fall of under 2% or 0.03 GPa isn't counted as a peak. The peak is the highest calculated point, so its strain can be off by half a step, and its stress can be about 2% low. HSE06 is a single point at r²SCAN's peak, on 54 k-points. Its stress is the slope of its energy along that path, with r²SCAN's change to the finer mesh added, so it only estimates its own peak. The runs had no spin. Gaps are those on the k-mesh. There is no spin–orbit coupling, zero-point motion or temperature.", "known_errors": "On the cases calculated so far, the main method missed its check against published measurements, most of them taken from abstracts or at second hand: the limit in tension should be at least the strength of the best whiskers, nanowires and sheets, and was 2.4 times that at the median of 31 axes. But it was over 10% below in 5, mostly fcc metals along [1 1 0], whose measurements are themselves doubtful. Over all, the order was right in 84% of the pairs whose measurements differ by over 30%. In a sample of cases, a finer k-mesh with less smearing moved most peaks by under 1%, but several metals' by up to 7%. Where a curve pauses, the mesh can also decide whether that pause counts as the first peak, and so change the value severalfold. Single points in a second code, our DFT code, on the same structures gave most peak stresses within 2%, and all over 1 GPa within 6%. Where PBEsol's peak was estimated in the same way as HSE06's, as a test, it missed that functional's own by 1% at the median, but by over 10% in a few cases.", "doubts": ["Some of these results are doubtful; see the notes after them."], "peak_stress_GPa": {"r2SCAN": 8.97, "PBEsol": 9.51, "RPBE": 2.57, "HSE06": 7.88}, "agreement": "The methods span 6.94 GPa, or 96% of their mean size.", "strain_at_the_peak_percent": {"r2SCAN": 12.5, "PBEsol": 11.9, "RPBE": 5.3}, "how_the_path_ends": {"r2SCAN": "The stress falls steeply or the crystal gives way between the peak and a strain of 12.8%.", "PBEsol": "The stress falls steeply or the crystal gives way between the peak and a strain of 12.2%. It then rises again, to at least 10.4 GPa at a strain of 19.7%.", "RPBE": "The stress falls steeply or the crystal gives way between the peak and a strain of 5.6%."}, "earlier_instability": "Whether a distortion that the path forbids sets in earlier wasn't tested.", "unstrained_crystal": {"space_group": "P4mm (99)", "conventional_cell_to_which_the_indices_refer": {"r2SCAN": {"a_ang": 3.971, "c_ang": 4.118}, "PBEsol": {"a_ang": 3.956, "c_ang": 4.046}, "RPBE": {"a_ang": 3.987, "c_ang": 4.439}}, "structure_r2SCAN": {"cell_ang": [[0.0, -2.859, 2.757], [3.971, 0.0, 0.0], [0.0, 2.859, 2.964]], "atoms_ang": ["Ba 0.000 0.001 0.001", "Ti 1.986 -0.052 2.807", "O 1.986 -1.314 1.498", "O 0.000 0.065 2.928", "O 1.986 1.494 1.550"]}}, "path_r2SCAN": {"columns": ["strain_percent", "stress_GPa", "energy_meV_per_atom", "volume_change_percent", "strain_along_x_percent", "strain_along_y_percent", "the_Ti–O_bond_that_stretches_most_ang", "gap_eV"], "rows": ["0.0 | 0.01 | 0.0 | 0.0 | 0.0 | 0.0 | 1.993 | 2.22", "1.0 | 0.7 | -1.4 | 0.7 | -0.4 | 0.1 | 2.221 | 2.7", "1.38 | 1.3 | -1.1 | 1.0 | -0.5 | 0.1 | 2.239 | 2.72", "1.75 | 1.79 | -0.6 | 1.3 | -0.7 | 0.2 | 2.255 | 2.75", "2.5 | 2.75 | 0.8 | 1.9 | -1.0 | 0.4 | 2.278 | 2.81", "5.0 | 5.33 | 9.2 | 3.9 | -2.0 | 1.0 | 2.357 | 3.0", "7.5 | 6.98 | 21.7 | 6.1 | -3.0 | 1.7 | 2.441 | 3.2", "10.0 | 8.14 | 37.0 | 8.2 | -4.0 | 2.6 | 2.523 | 3.4", "12.5 | 8.97 | 54.2 | 10.4 | -5.0 | 3.4 | 2.641 | 3.54", "12.8 | 7.1 | 54.4 | 11.5 | -4.9 | 3.9 | 3.023 | 2.81"]}, "path_PBEsol_strain_percent_and_stress_GPa": "0.0 0.01; 1.0 1.04; 1.75 2.25; 2.5 3.3; 5.0 6.0; 7.5 7.75; 8.8 8.41; 10.0 8.87; 11.2 9.35; 11.9 9.51; 12.2 7.18", "path_RPBE_strain_percent_and_stress_GPa": "0.0 0.01; 1.0 0.15; 1.38 0.45; 1.75 0.68; 2.5 1.17; 3.8 1.86; 4.4 2.15; 5.0 2.43; 5.3 2.57; 5.6 1.96", "at_the_highest_stress_r2SCAN": {"space_group": "Pm (6)", "stresses_xx_yy_zz_yz_xz_xy_GPa_tension_positive": [0.01, 0.02, 8.97, 0.02, 0.0, 0.0], "bonds_in_the_cell_with_their_lengths_unstrained_and_here_ang": ["1 Ti–O: 1.99 to 2.64", "2 Ba–O: 2.81 to 3.07", "1 Ba–O: 2.79 to 3.01", "1 Ba–O: 2.79 to 2.85", "2 Ba–O: 2.79 to 2.76", "1 Ti–O: 1.82 to 1.80", "2 Ba–O: 2.81 to 2.77", "2 Ti–O: 1.99 to 1.95", "1 Ti–O: 1.99 to 1.79"], "structure": {"cell_ang": [[0.0, -2.955, 3.275], [3.771, 0.0, 0.0], [0.0, 2.955, 3.161]], "atoms_ang": ["Ba 0.000 0.057 -0.147", "Ti 1.886 0.050 2.962", "O 1.886 -1.344 1.826", "O 0.000 0.033 3.441", "O 1.886 1.405 1.788"]}}, "gaps_there_on_HSE06's_mesh_eV": {"HSE06": 4.69, "r2SCAN": 3.54}, "notes_on_the_results": {"doubts": ["In r²SCAN this structure is unstable, or nearly so, even with no load: its lowest phonon is 3.83i THz at Γ, and its stiffness's least eigenvalue 73 GPa. So the values are those of a crystal that may distort only as far as its cell and symmetry allow.", "In RPBE the structure changes abruptly, or the stress dips, just past 1.0% strain and 0.15 GPa, so its highest stress may be another form's.", "The functionals peak at very different strains, so they may not fail in the same way."]}, "run_times": ["r²SCAN relaxation of the crystal, in VASP (5 atoms): 278 s on 16 vCPUs (AMD EPYC).", "r²SCAN relaxations along the path, in VASP, 7 runs (5 atoms): 1,212 to 1,752 s each on 16 vCPUs (AMD EPYC).", "HSE06 single point at the peak, in VASP (5 atoms): 585 s on 32 vCPUs (AMD EPYC).", "r²SCAN single point at the peak, in VASP (5 atoms): 23 s on 16 vCPUs (AMD EPYC).", "r²SCAN phonons and stiffness of the unstrained crystal, in VASP (20 atoms): 760 s on 32 vCPUs (Intel Xeon).", "PBEsol relaxation of the crystal, in VASP (5 atoms): 70 s on 16 vCPUs (AMD EPYC).", "PBEsol relaxations along the path, in VASP, 6 runs (5 atoms): 491 to 1,337 s each on 16 vCPUs (AMD EPYC).", "RPBE relaxation of the crystal, in VASP (5 atoms): 125 s on 16 vCPUs (Intel Xeon).", "RPBE relaxations along the path, in VASP, 2 runs (5 atoms): 97 to 1,217 s each on 16 vCPUs (AMD EPYC)."]}